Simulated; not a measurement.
{"series": "Reactions of RuHCl(CO)3 in the gas: exchange at Ru–Cl", "what_changes": "the other molecule", "about": "These values are gathered from the members' own records, and the series may have further members that aren't given here. A pair of members is compared in the methods that have both. The methods disagree on it if two put it in opposite orders, each by more than any stated margin, and it's otherwise too close to tell if one is within that margin. Signs are counted likewise. A percentage is null where the mean size is within the margin. Agreement between methods doesn't show that they're right.", "quantities": [{"quantity": "the reaction's enthalpy at 298 K, in kJ/mol", "methods_and_checks": ["Single points in def2-TZVPD in PySCF, on ωB97X-D3(BJ) structures (or in a few cases ωB97X-V's) that the learned potential OrbMol-v2 proposed, with harmonic thermal terms. Each is one reaction of free molecules in the gas, which was listed by rule, and the pair may react faster in another way. Against measurements on small molecules, ωB97M-V missed three of our five marks. Its reaction enthalpies are off by 7 kJ/mol on average (8%) in 27 cases with no transition metal, which passed, and by 20 (24%) in 14 with one, which missed. Its 16 rates of abstraction are off threefold on average, which passed. Its 12 other rates are off twentyfold, and their changes between like cases by 106%, which missed. The worst are its only two of transition metals: Ti(NMe2)4 with NH3 is ten million times too slow, for no known reason, and Fe(CO)4 with H2, which changes spin, 20,000 times too fast. Its 20 activation energies are off by 7 kJ/mol (42%), which missed. In that order CCSD(T), which lacks that Ti case, is off by 6%, 16%, elevenfold, eightfold and 21%. Four more cases have no calculated rate. Nearly all the rates are of silanes and germanes, and none is of Mo, W, Ru, Rh or Ir, nor of an exchange between centres, a silylation, an addition to an oxo or a transfer of O."], "members": [{"member": "RuHCl(CO)3 + AlH3 → RuH2(CO)3 + AlH2Cl", "note": "Its own record has doubts.", "ωB97M-V": -71.9, "PW6B95-D3(BJ)": -69.2, "PBE0-D3(BJ)": -72.6, "r²SCAN-D4": -74.6}, {"member": "RuHCl(CO)3 + BH3 → RuH2(CO)3 + BH2Cl", "note": "Its own record has doubts.", "ωB97M-V": -7.6, "PW6B95-D3(BJ)": -7.5, "PBE0-D3(BJ)": -12.4, "r²SCAN-D4": -10.6}, {"member": "RuHCl(CO)3 + H2 → RuH2(CO)3 + HCl", "ωB97M-V": 78.9, "PW6B95-D3(BJ)": 84.2, "PBE0-D3(BJ)": 76.9, "r²SCAN-D4": 84.5}, {"member": "RuHCl(CO)3 + SiH4 → RuH2(CO)3 + SiH3Cl", "note": "Its own record has doubts.", "ωB97M-V": 4.4, "PW6B95-D3(BJ)": 8.1, "PBE0-D3(BJ)": 3.8, "r²SCAN-D4": 5.5}], "agreement": {"margin": 4.0, "all methods": {"on_each_member's_sign": {"agree": 3, "disagree": 0, "too_close_to_tell": 1}, "on_each_pair's_order": {"agree": 6, "disagree": 0}}, "PW6B95-D3(BJ) against ωB97M-V": {"on_each_member's_sign": {"agree": 4, "disagree": 0}, "on_each_pair's_order": {"agree": 6, "disagree": 0}, "mean_difference": 2.95, "mean_absolute_difference_as_percent_of_the_mean_size": 7.2, "mean_absolute_difference_in_changes_between_members_as_percent_of_their_mean_size": 3.6}, "PBE0-D3(BJ) against ωB97M-V": {"on_each_member's_sign": {"agree": 3, "disagree": 0, "too_close_to_tell": 1}, "on_each_pair's_order": {"agree": 6, "disagree": 0}, "mean_difference": -2.02, "mean_absolute_difference_as_percent_of_the_mean_size": 5.0, "mean_absolute_difference_in_changes_between_members_as_percent_of_their_mean_size": 3.0}, "r²SCAN-D4 against ωB97M-V": {"on_each_member's_sign": {"agree": 4, "disagree": 0}, "on_each_pair's_order": {"agree": 6, "disagree": 0}, "mean_difference": 0.25, "mean_absolute_difference_as_percent_of_the_mean_size": 7.6, "mean_absolute_difference_in_changes_between_members_as_percent_of_their_mean_size": 6.4}}}]}